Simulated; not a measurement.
{"formula": "La2Cu3Sn", "space_group": "Fmmm", "property": "orbital make-up of the electronic states", "method": {"name": "r²SCAN, with Löwdin's projections of the states", "program": "our DFT code", "known_error": "In our tests on 61 crystals, our DFT code and VASP agreed within 0.05 eV on a centre and 1 point on a share nine times in ten, but another choice of orbitals often changes a share by 10 to 60% of itself, and typically moves a centre by 0.1 eV, or by 0.3 for an early metal's d and 0.7 for a metal's p."}, "notes": ["Our DFT code projects the states on free atoms' orbitals, made orthogonal by Löwdin's method, and our own script averages over energy, so counts and shares are approximate.", "A shell's centre is the mean energy of the middle 80% of its filled states, over all its element's atoms, and its marks are the means around their 10% and 90% points. Its count includes its share of the bonds, so a formally empty shell has one too.", "Energies are from the Fermi level, and states are counted down to −12 eV, or −17 for La 5d, Sn 5s and Sn 5p. A shell may have gaps between its marks, so its centre is a mean and needn't be a level. Weight in a distant band can pull a mark far out, and the centre too.", "Densities of states are of both spins, and are converged to about 5%, except beside narrow peaks and in dips. Those at the Fermi level are averaged over about 0.1 eV, so beside a steep edge they take in its tail.", "The rest of the states lies in shells that aren't named, such as most elements' outer s, or in no orbital, as between the atoms. Most metals' empty p shells aren't projected on, so their neighbours' counts and shares take in part of that weight.", "The d shell of La is wide enough to take in part of the neighbours' states, so its weight in the filled states and at the Fermi level can be too high.", "The f shell of La is empty in the free atom, so its count is mixed in from other states, and its weight in the filled states and at the Fermi level depends much on the projection.", "These states are calculated without spin–orbit coupling, which would split Sn 5p."], "structure": {"cell": {"a": 8.144, "b": 8.986, "c": 15.278}, "sites": [["La", "8f", 0.25, 0.25, 0.25], ["La", "8g", 0.2298, 0, 0], ["Cu", "8i", 0, 0, 0.1629], ["Cu", "16m", 0, 0.2575, 0.4186], ["Sn", "8i", 0, 0, 0.3369]], "relaxed_in": "r²SCAN", "starting_structure": "a guess, made by putting other elements into a known structure and scaling its cell"}, "values": {"filled_shells": {"La 5d": {"electrons_per_atom": 2.2, "centre_eV": -2.08, "lower_mark_eV": -5.2, "upper_mark_eV": -0.2}, "La 4f": {"electrons_per_atom": 0.2, "centre_eV": -1.57, "lower_mark_eV": -3.7, "upper_mark_eV": -0.2}, "Cu 3d": {"electrons_per_atom": 9.7, "centre_eV": -2.96, "lower_mark_eV": -3.5, "upper_mark_eV": -2.2}, "Sn 5s": {"electrons_per_atom": 1.4, "centre_eV": -7.41, "lower_mark_eV": -8.0, "upper_mark_eV": -3.2}, "Sn 5p": {"electrons_per_atom": 3.2, "centre_eV": -1.98, "lower_mark_eV": -4.3, "upper_mark_eV": -0.4}}, "states_at_the_fermi_level_per_eV_per_atom": 0.69, "mean_states_per_eV_per_atom_in_ranges_from_the_fermi_level": {"−1.5 to 0 eV": 0.62, "−0.3 to 0 eV": 0.63, "0 to 0.3 eV": 0.65, "0 to 1.5 eV": 0.74}, "shares_at_the_fermi_level_percent": {"La 5d": 54, "Sn 5p": 13, "Cu 3d": 8, "La 4f": 5, "Sn 5s": 1, "the rest": 20}, "states_at_the_fermi_level_per_eV_per_atom_of_its_element": {"La 5d": 1.1, "La 4f": 0.095, "Cu 3d": 0.11, "Sn 5s": 0.023, "Sn 5p": 0.55}}, "ground_state": {"method": "r²SCAN", "program": "our DFT code", "energy_above_hull_meV_per_atom": 88, "magnetic_order": "none"}, "notes_on_the_results": {"notes": ["Within 1.5 eV of the Fermi level the density of states, per eV and atom and averaged over about 0.1 eV, is highest (0.92) at +1.00 eV. It stays above half of that from −1.43 to +1.48 eV. Within 1.5 eV of the Fermi level it is lowest (0.37) at the lower end of that range."]}, "run_times": {"this_property": ["Our DFT code, r²SCAN single point with density of states (12 atoms, 7×7×7 k-mesh, 12×12×12 k-mesh for the density of states): 90 s on 16 vCPUs (Intel Xeon)."]}}